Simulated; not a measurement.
{"material": "amorphous Mg₅₆Si₄₄ oxynitride with 39% N", "family": "silicate, aluminate and oxynitride glasses", "design": {"Al": 0, "Mg": 56, "Sr": 0, "La": 0, "Y": 0, "Sc": 0, "Ta": 0, "Ti": 0, "nitrogen": 39}, "nominal_atomic_percent": {"Mg": 25.4, "Si": 19.95, "O": 33.34, "N": 21.31}, "method": "One small cell of this glass, which a learned potential quenched from the melt. r²SCAN in the DFT code relaxed the atoms without spin, in a cell whose volume the potential had set, and HSE06 was run on the result. A gap lies between a cell's highest filled and lowest empty levels at Γ, so tail and defect states count. The formation energy is from the elements' crystals and O₂ and N₂ molecules, with no correction. The quench is many orders of magnitude faster than any real melt's, and the glass has no hydrogen or pores, so a deposited film may be denser or lighter. This composition may crystallise, unmix or lose nitrogen when it is really melted.", "check_against_measurements": "None of these values has been checked against measurements.", "atoms_in_the_cell": {"Mg": 21, "N": 18, "O": 28, "Si": 17}, "shows_crystalline_order": false, "formation_energy_ev_per_atom": -2.163, "r2scan_gap_ev": 3.052, "hse06_gap_ev": 3.889, "relaxation": {"converged": true, "steps": 6, "energy_change_ev": -0.09, "largest_force_left_ev_per_angstrom": 0.037}, "structure_from_the_learned_potential": {"cubic_cell_side_angstrom": 9.966, "positions_angstrom": {"Mg": [[1.519, 9.468, 3.661], [5.737, 0.993, 1.893], [6.632, 6.329, 2.133], [6.431, 1.128, 5.754], [2.77, 7.826, 8.403], [6.475, 3.984, 0.669], [3.412, 2.819, 1.017], [8.305, 0.591, 3.604], [7.435, 7.638, 4.826], [8.582, 5.747, 9.661], [1.425, 6.674, 4.622], [4.954, 6.918, 9.91], [0.794, 2.486, 4.149], [3.955, 7.945, 3.976], [2.287, 1.597, 8.493], [8.113, 9.302, 7.196], [8.559, 2.402, 8.989], [3.972, 9.527, 6.498], [3.507, 4.458, 5.47], [6.842, 4.691, 7.036], [2.066, 6.162, 0.827]], "N": [[7.34, 4.443, 5.085], [9.528, 3.929, 3.294], [7.261, 9.482, 9.174], [3.771, 3.253, 8.683], [5.765, 4.534, 2.713], [9.874, 3.445, 5.818], [9.45, 5.373, 7.894], [7.401, 7.054, 6.931], [2.253, 0.918, 0.569], [4.917, 5.485, 7.113], [2.182, 4.857, 6.987], [2.292, 8.414, 5.344], [4.915, 8.149, 8.089], [5.192, 0.927, 7.866], [9.536, 6.14, 5.233], [0.046, 5.819, 1.237], [0.531, 2.587, 8.064], [0.522, 0.671, 5.663]], "O": [[3.385, 5.823, 4.026], [4.728, 6.884, 2.105], [4.537, 0.656, 4.997], [7.45, 0.036, 1.917], [5.016, 3.178, 4.932], [8.093, 7.189, 2.944], [4.73, 9.564, 0.427], [9.175, 8.28, 0.832], [5.352, 7.707, 5.377], [6.668, 5.952, 0.226], [6.909, 2.052, 3.717], [3.19, 4.713, 1.646], [2.527, 8.091, 0.364], [0.762, 7.75, 3.012], [2.629, 2.712, 4.63], [8.263, 1.411, 7.098], [9.905, 8.202, 7.014], [4.197, 1.936, 2.663], [7.605, 9.567, 5.179], [2.181, 9.63, 7.657], [3.212, 9.271, 2.637], [3.263, 5.999, 9.195], [0.399, 0.938, 2.765], [9.368, 0.894, 0.307], [8.44, 3.766, 0.624], [6.663, 3.308, 8.447], [5.489, 2.276, 0.412], [0.864, 3.028, 1.174]], "Si": [[4.007, 1.991, 4.247], [3.549, 4.85, 8.035], [0.743, 1.378, 1.198], [0.634, 4.186, 7.279], [9.092, 6.634, 6.789], [5.597, 9.559, 8.879], [4.246, 5.375, 2.667], [6.387, 3.592, 4.018], [5.629, 7.061, 6.89], [9.686, 4.17, 1.67], [9.768, 1.903, 6.621], [9.007, 4.559, 4.772], [5.269, 2.423, 8.717], [9.508, 7.241, 2.091], [8.238, 9.601, 0.555], [1.196, 9.221, 6.354], [3.116, 9.458, 1.028]]}}, "structure_relaxed_by_dft": {"cubic_cell_side_angstrom": 9.966, "positions_angstrom": {"Mg": [[1.51, 9.437, 3.653], [5.788, 1.066, 1.958], [6.626, 6.321, 2.132], [6.446, 1.147, 5.753], [2.758, 7.839, 8.406], [6.489, 3.993, 0.662], [3.433, 2.814, 1.034], [8.318, 0.602, 3.615], [7.475, 7.632, 4.815], [8.572, 5.755, 9.636], [1.409, 6.662, 4.643], [4.957, 6.895, 9.896], [0.808, 2.509, 4.133], [3.944, 7.911, 3.991], [2.307, 1.615, 8.501], [8.132, 9.309, 7.176], [8.555, 2.408, 8.966], [3.977, 9.522, 6.51], [3.519, 4.457, 5.472], [6.836, 4.686, 7.03], [2.058, 6.179, 0.822]], "N": [[7.339, 4.427, 5.091], [9.493, 3.922, 3.279], [7.272, 9.48, 9.166], [3.781, 3.286, 8.697], [5.751, 4.523, 2.708], [9.885, 3.455, 5.806], [9.431, 5.336, 7.879], [7.399, 7.051, 6.933], [2.282, 0.93, 0.588], [4.907, 5.495, 7.1], [2.184, 4.862, 6.969], [2.282, 8.404, 5.348], [4.909, 8.158, 8.086], [5.156, 0.931, 7.909], [9.502, 6.163, 5.215], [0.033, 5.804, 1.215], [0.545, 2.579, 8.049], [0.498, 0.659, 5.656]], "O": [[3.378, 5.811, 4.016], [4.716, 6.864, 2.084], [4.551, 0.663, 5.028], [7.462, 0.035, 1.923], [5.028, 3.173, 4.957], [8.095, 7.175, 2.929], [4.749, 9.566, 0.456], [9.18, 8.277, 0.83], [5.363, 7.71, 5.37], [6.667, 5.942, 0.226], [6.887, 2.049, 3.679], [3.182, 4.711, 1.63], [2.53, 8.117, 0.359], [0.765, 7.722, 2.997], [2.632, 2.7, 4.666], [8.253, 1.438, 7.093], [9.903, 8.19, 7.032], [4.175, 1.916, 2.689], [7.6, 9.572, 5.178], [2.179, 9.65, 7.654], [3.214, 9.247, 2.648], [3.248, 6.02, 9.184], [0.41, 0.93, 2.759], [9.368, 0.904, 0.306], [8.441, 3.754, 0.597], [6.654, 3.31, 8.45], [5.49, 2.294, 0.438], [0.872, 3.029, 1.182]], "Si": [[4.013, 1.989, 4.276], [3.541, 4.869, 8.022], [0.756, 1.378, 1.191], [0.645, 4.175, 7.266], [9.081, 6.615, 6.795], [5.599, 9.562, 8.897], [4.236, 5.367, 2.657], [6.378, 3.597, 4.024], [5.631, 7.065, 6.886], [9.67, 4.158, 1.658], [9.767, 1.909, 6.611], [8.998, 4.563, 4.768], [5.264, 2.435, 8.74], [9.504, 7.221, 2.078], [8.242, 9.6, 0.556], [1.193, 9.223, 6.358], [3.138, 9.461, 1.043]]}}, "run_times": ["a learned potential's quench at 7 K/ps in LAMMPS, 4 melts to a run, 4 runs (397 to 401 atoms): 5,883 to 5,968 s each on 4 vCPUs (AMD EPYC).", "a learned potential's quench of 6 small cells in LAMMPS (84 atoms): 330 s on 4 vCPUs (AMD EPYC).", "r²SCAN relaxation, 6 runs (77 to 84 atoms): 32 to 41 s each on 16 vCPUs (AMD EPYC).", "r²SCAN single point, 6 runs (77 to 84 atoms): 8 to 10 s each on 16 vCPUs (AMD EPYC, Intel Xeon).", "HSE06 single point, 6 runs (77 to 84 atoms): 13 to 23 s each on 16 vCPUs (AMD EPYC, Intel Xeon)."]}